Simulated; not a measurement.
{"formula": "ThAu2P2", "space_group": "P-3m1", "property": "band gap", "method": {"name": "HSE06, without phonons or spin–orbit coupling, but for the values that name the coupling", "program": "dft", "known_error": "In our tests on 27 semiconductors to which it gave under 1 eV, HSE06 missed the measured gap by 0.2 eV on average."}, "notes": ["HSE06's band edges were sought on its k-mesh, at points where the ground state's bands lie at or near their edges, and where its own levels pointed to a narrower gap. So a place that symmetry doesn't fix is usually taken from those bands, and is only rough.", "The change that spin–orbit coupling makes to the gap is from HSE06 made self-consistent with it.", "Coordinates of k are in the reciprocal axes of the conventional cell."], "values": {"band_gap_eV": 0.46, "gap_type": "indirect", "valence_top_at": "Γ", "conduction_bottom_at": "L", "least_direct_gap_eV": 1.06, "least_direct_gap_at": "near k = (0, 0, 0.25)", "band_gap_with_spin_orbit_eV": 0.42, "least_direct_gap_with_spin_orbit_eV": 0.94}, "structure": {"cell": {"a": 4.227, "c": 6.735}, "sites": [["Th", "1a", 0, 0, 0], ["Au", "2d", "1/3", "2/3", 0.3317], ["P", "2d", "1/3", "2/3", 0.751]], "relaxed_in": "r²SCAN", "starting_structure": "a guess, made by putting other elements into another crystal's structure, and relaxing or resizing it with learned potentials"}, "ground_state": {"method": "r²SCAN", "program": "dft", "energy_above_hull_meV_per_atom": 56, "band_gap_eV": 0.41, "band_gap_with_spin_orbit_eV": 0.36, "magnetic_order": "none"}, "run_times": {"this_property": ["HSE06 single point with band energies, 2 runs (5 atoms): 10 s (36 k-points, bands at 2 k-points) and 26 s (196 k-points, bands at 5 k-points) on 16 vCPUs (Intel Xeon).", "HSE06+SOC single point with band energies (5 atoms, 36 k-points, bands at 2 k-points): 61 s on 16 vCPUs (Intel Xeon).", "Together these used 26 vCPU-minutes."]}}